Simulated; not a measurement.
{"material": "Fm-3m Co₂MnSi(110) on F-43m SiC(110)", "family": "metals on semiconductors and insulators", "design": {"substrate": "SiC", "film": "Co2MnSi", "fit": 1}, "method": "One abrupt interface between two stoichiometric slabs in vacuum, at 0 K, with the film strained to the substrate. Indices are on the axes of each space group's standard setting. Each crystal was relaxed beforehand in r²SCAN+rVV10 in VASP. The learned potential PET-MAD ranked its faces and endings, and with D3 chose the arrangement, and but for magnetic metals and some other magnets set the film's thinning and inner displacements and each slab's far face, which DFT holds as they are. r²SCAN+rVV10 in our DFT code (PAW, 480 eV, dipole correction) relaxed up to 6 Å on each side of the interface, and the same atoms of each slab alone, for up to three pairs of endings. The values are those of the pair with the highest work of separation less the cost of its two cuts, which is the potential's less what the bare slabs gain in DFT. Band edges are those of the unstrained bulk crystals in HSE06, plus any spin–orbit shift from r²SCAN in VASP, lined up by the atoms' potentials in each slab's middle, and followed to the interface along any field there.", "check_against_measurements": {"summary": "The barriers were compared with published measurements on 249 pairs, whatever face was measured and with a pair's two barriers related by its measured gap, and were 0.45 eV off for electrons and 0.53 for holes (root mean square), with the largest misses on wide gaps. Their differences between two substrates under one metal beat predicting none, though for electrons only narrowly without the gaps of over 5 eV, but those between two metals on one substrate didn't: they were 0.44 eV off against 0.38, though 70% of those measured at 0.2 eV or more had the right sign. The works were compared with those of 62 pairs, mostly from liquid drops on ceramics or glass and then raised by 28% (the median by which the solid metals' calculated surface energies exceed their liquids' measured surface tensions), and were 0.76 J/m² too high on average, most of all on nitrides, SiC and diamond, and their differences were worse than predicting none (1.04 against 0.54 J/m²). The dipole is unchecked. Where two metals' barriers were calculated to differ by 0.65 eV or more, the measured difference was typically a third of that, so a ranking of metals is the calculation's, and may not hold in real contacts. The 25 electron barriers that were calculated at 0.6 eV or less, with 1.5 eV or more for holes, were 0.5 eV too low on average. About a fifth of the library was added after this comparison: most of its magnets, ordered alloys and semimetals, every crystal of over 24 atoms, and those with Pr, Nd or a noble gas. Eleven electron barriers with those metals, seven of them Cr's, were then 0.77 eV off, or 0.43 without Cr on BN, which was 2.2 eV too low. Three more were stopped unfinished.", "properties": {"electron barrier": {"bar": "missed, with an error in a change of substrate of 0.63 eV, against a bar of 0.40 and 1.31 for predicting no change", "least_change_taken_as_resolved": "0.65 eV"}, "hole barrier": {"bar": "missed, with an error in a change of substrate of 0.80 eV, against a bar of 0.40 and 1.71 for predicting no change", "least_change_taken_as_resolved": "0.8 eV"}}, "failed": {"a barrier's change between two metals on one substrate": "an error of 0.44 eV, against a bar of 0.40 and 0.38 for predicting no change", "work of separation": "an error in a change of 1.04 J/m², against a bar of 0.45 and 0.54 for predicting no change"}}, "known_limit": "Against measurements of liquid metals on crystals with a gap, this method's works of separation did worse than predicting no change. They are those of ideal, clean faces, and can be many times the measured ones, above all on diamond, SiC and nitrides. Our DFT code often warns that a k-mesh, which is shifted off Γ, lacks the crystal's symmetry. For 107 bulk crystals with that warning, the HSE06 gaps were within 0.1 eV of VASP's. Its effect on the slabs is untested.", "warnings": ["Nothing tests how far the two crystals would react in time, or whether this interface could be grown. Other faces, endings or oxygen contents can give very different values."], "caution": "Some of these results are doubtful; see the notes after them.", "substrate": {"formula": "SiC", "space_group": "F-43m", "lattice_lengths_A": [4.35, 4.35, 4.35], "face": "(110)", "cells_in_the_ending": 1, "outer_planes_before_relaxing": "SiC, SiC at 1.5 Å", "on_the_relaxed_bare_face": "each element's outermost atom lies at a depth of 0.0 Å for C and 0.2 Å for Si", "hse06_gap_eV": 2.22, "r2scan_rvv10_gap_without_spin_orbit_coupling_eV": 1.68, "spin_orbit_coupling_included": false, "bare_ionisation_energy_eV": 6.72, "bare_electron_affinity_eV": 4.49}, "film": {"formula": "Co2MnSi", "space_group": "Fm-3m", "lattice_lengths_A": [5.573, 5.573, 5.573], "face": "(110)", "cells_in_the_ending": 1, "outer_planes_before_relaxing": "Co₂MnSi, Co₂MnSi at 2.0 Å", "on_the_relaxed_bare_face": "each element's outermost atom lies at a depth of 0.0 Å for Mn, 0.2 Å for Si and 0.3 Å for Co", "note": "The lattice lengths are the unstrained crystal's, and the bare levels the strained film's.", "bare_work_function_eV": 4.77}, "fit": "2 cells of Co₂MnSi(110) on 3 of SiC(110), with [001] along [1-1-2], in 40.1 Å² and 120 atoms; the film is strained by −4.4% and −4.4% in the plane and +4.8% along its normal", "values": {"electron_barrier_eV": 0.79, "hole_barrier_eV": 1.44, "work_of_separation_J_per_m2": 2.89, "shortest_distance_across_A": 1.97, "interface_dipole_eV": -0.51}, "standard_errors": {}, "definitions": {"electron_barrier_eV": "The substrate's conduction edge less the Fermi level.", "hole_barrier_eV": "The Fermi level less the substrate's valence edge.", "work_of_separation_J_per_m2": "The energy to part the interface into two relaxed slabs, with the film still strained.", "shortest_distance_across_A": "The shortest distance between an atom of the substrate and one of the film.", "interface_dipole_eV": "How far joining raises the film's levels against the substrate's, from where a common vacuum level puts them."}, "search": ["the learned potential PET-MAD, with D3's dispersion, relaxed 32 placings, and has a work of separation of 2.99 J/m² for this one", "SiC ends, before relaxing and in one cell of its face, in SiC, SiC at 1.5 Å", "Co₂MnSi ends, before relaxing and in one cell of its face, in Co₂MnSi, Co₂MnSi at 2.0 Å", "the potential has no spin, and was given Ni in place of Co", "in the search, ferromagnetic Co₂MnSi kept its bulk's structure throughout"], "other_endings": [], "bonding": "shortest distance across 1.97 Å (Si–C, the film's atom first); contacts within 1.17 times their covalent radii and 0.7 Å of both atoms' shortest: Si–C 2.5 per nm² at 1.97 Å, Co–C 5.0 per nm² at 2.17–2.19 Å, Mn–C 5.0 per nm² at 2.28–2.36 Å, Mn–Si 5.0 per nm² at 2.32–2.42 Å, Co–Si 10.0 per nm² at 2.33–2.56 Å, Si–Si 2.5 per nm² at 2.59 Å", "structure": {"cell_A": [[3.076, 4.35, 0.0], [-6.152, 4.35, 0.0], [0.0, 0.0, 43.2]], "symbols": "Si C Si C Si C Si C Si C Si C Si C Si C Si C Si C Si C Si C Si C Si C Si C Si C Si C Si C Si C Si C Si C Si C Si C Si C Si C Si C Si C Si C Si C Si C Si C Si C Si C Si C Si C Si C Co Co Mn Si Co Co Mn Si Co Co Mn Si Co Co Mn Si Co Co Mn Si Co Co Mn Si Co Co Mn Si Co Co Mn Si Co Co Mn Si Co Co Mn Si Co Co Mn Si Co Co Mn Si", "substrate_atoms": 72, "positions_from_the_learned_potential_A": [[-1.54, 6.3, 7.27], [-3.08, 5.48, 7.03], [-3.08, 4.35, 8.5], [-4.62, 3.29, 8.54], [-1.54, 6.52, 10.11], [-3.08, 5.43, 10.08], [-3.08, 4.35, 11.62], [-4.62, 3.27, 11.63], [-1.54, 6.53, 13.16], [-3.08, 5.44, 13.16], [-3.08, 4.35, 14.7], [-1.54, 7.61, 14.7], [-1.54, 6.53, 16.24], [-3.08, 5.44, 16.24], [-3.08, 4.35, 17.77], [-1.54, 7.61, 17.77], [-1.54, 6.52, 19.31], [-3.08, 5.44, 19.3], [-3.08, 4.35, 20.83], [-4.61, 3.27, 20.83], [-1.55, 6.52, 22.37], [-3.07, 5.46, 22.33], [-3.06, 4.33, 23.83], [-4.6, 3.29, 23.82], [-4.62, 6.3, 7.27], [-0.0, 1.13, 7.03], [-0.0, 0.0, 8.5], [1.54, 3.29, 8.54], [-4.62, 6.52, 10.11], [-0.0, 1.08, 10.08], [-0.0, 0.0, 11.62], [1.54, 3.27, 11.63], [-4.61, 6.53, 13.16], [0.0, 1.09, 13.16], [-6.15, 4.35, 14.7], [1.54, 3.26, 14.7], [1.54, 2.18, 16.24], [0.0, 1.09, 16.24], [-6.15, 4.35, 17.77], [1.54, 3.26, 17.77], [-4.61, 6.53, 19.32], [-0.0, 1.09, 19.31], [-6.15, 4.35, 20.84], [1.54, 3.26, 20.87], [-4.61, 6.52, 22.43], [-0.0, 1.11, 22.37], [-6.12, 4.33, 23.85], [1.51, 3.29, 23.96], [-1.54, 1.95, 7.27], [-0.0, 5.48, 7.03], [-0.0, 4.35, 8.5], [-1.54, 3.29, 8.54], [-1.54, 2.17, 10.11], [-0.0, 5.43, 10.08], [-0.0, 4.35, 11.62], [-1.54, 3.27, 11.63], [-1.54, 2.18, 13.16], [0.0, 5.44, 13.16], [0.0, 4.35, 14.7], [-1.54, 3.26, 14.7], [-1.54, 2.18, 16.24], [0.0, 5.44, 16.24], [0.0, 4.35, 17.77], [-1.54, 3.26, 17.77], [-1.54, 2.17, 19.31], [0.0, 5.44, 19.31], [0.0, 4.34, 20.83], [-1.54, 3.26, 20.86], [-1.53, 2.16, 22.4], [-0.0, 5.46, 22.34], [-0.04, 4.35, 23.82], [-1.52, 3.25, 23.91], [-0.71, 2.03, 36.17], [0.82, 4.21, 36.17], [0.05, 6.38, 36.17], [-1.48, 4.21, 36.17], [-0.71, 5.3, 34.1], [-2.25, 3.12, 34.1], [0.05, 3.12, 34.1], [1.59, 5.3, 34.1], [-0.71, 2.03, 32.04], [0.82, 4.21, 32.04], [0.05, 6.38, 32.04], [-1.48, 4.21, 32.04], [-0.71, 5.3, 29.97], [-2.25, 3.12, 29.97], [0.05, 3.12, 29.97], [1.59, 5.3, 29.97], [-0.71, 2.03, 27.91], [0.82, 4.21, 27.91], [0.05, 6.38, 27.91], [-1.48, 4.21, 27.91], [-0.71, 5.3, 25.84], [-2.25, 3.12, 25.84], [0.05, 3.12, 25.84], [1.59, 5.3, 25.84], [-3.79, 4.21, 36.17], [-2.25, 6.38, 36.17], [-3.02, 8.56, 36.17], [-4.56, 6.38, 36.17], [-3.79, 7.47, 34.1], [-5.33, 5.3, 34.1], [-3.02, 5.3, 34.1], [-1.48, 7.47, 34.1], [-3.79, 4.21, 32.04], [-2.25, 6.38, 32.04], [-3.02, 8.56, 32.04], [-4.56, 6.38, 32.04], [-3.79, 7.47, 29.97], [-5.33, 5.3, 29.97], [-3.02, 5.3, 29.97], [-1.48, 7.47, 29.97], [-3.79, 4.21, 27.91], [-2.25, 6.38, 27.91], [-3.02, 8.56, 27.91], [-4.56, 6.38, 27.91], [-3.79, 7.47, 25.84], [-5.33, 5.3, 25.84], [-3.02, 5.3, 25.84], [-1.48, 7.47, 25.84]], "relaxed_positions_A": [[-1.54, 6.3, 7.27], [-3.08, 5.48, 7.03], [-3.08, 4.35, 8.5], [-4.62, 3.29, 8.54], [-1.54, 6.52, 10.11], [-3.08, 5.43, 10.08], [-3.08, 4.35, 11.62], [-4.62, 3.27, 11.63], [-1.54, 6.53, 13.16], [-3.08, 5.44, 13.16], [-3.08, 4.35, 14.7], [-1.54, 7.61, 14.7], [-1.54, 6.53, 16.24], [-3.08, 5.44, 16.24], [-3.08, 4.35, 17.77], [-1.54, 7.61, 17.77], [-1.54, 6.52, 19.3], [-3.08, 5.43, 19.32], [-3.08, 4.34, 20.85], [-4.62, 3.26, 20.83], [-1.56, 6.5, 22.35], [-3.09, 5.44, 22.39], [-3.07, 4.24, 23.82], [-4.64, 3.24, 23.81], [-4.62, 6.3, 7.27], [-0.0, 1.13, 7.03], [-0.0, 0.0, 8.5], [1.54, 3.29, 8.54], [-4.62, 6.52, 10.11], [-0.0, 1.08, 10.08], [-0.0, 0.0, 11.62], [1.54, 3.27, 11.63], [-4.61, 6.53, 13.16], [0.0, 1.09, 13.16], [-6.15, 4.35, 14.7], [1.54, 3.26, 14.7], [1.54, 2.18, 16.24], [0.0, 1.09, 16.24], [-6.15, 4.35, 17.77], [1.54, 3.26, 17.77], [-4.61, 6.53, 19.33], [0.0, 1.09, 19.32], [-6.15, 4.35, 20.87], [1.54, 3.26, 20.88], [-4.62, 6.55, 22.47], [0.02, 1.1, 22.41], [-6.13, 4.37, 23.97], [1.51, 3.35, 23.97], [-1.54, 1.95, 7.27], [-0.0, 5.48, 7.03], [-0.0, 4.35, 8.5], [-1.54, 3.29, 8.54], [-1.54, 2.17, 10.11], [-0.0, 5.43, 10.08], [-0.0, 4.35, 11.62], [-1.54, 3.27, 11.63], [-1.54, 2.18, 13.16], [0.0, 5.44, 13.16], [0.0, 4.35, 14.7], [-1.54, 3.26, 14.7], [-1.54, 2.18, 16.24], [0.0, 5.44, 16.24], [0.0, 4.35, 17.77], [-1.54, 3.26, 17.77], [-1.54, 2.18, 19.32], [0.0, 5.44, 19.3], [0.01, 4.34, 20.83], [-1.53, 3.27, 20.86], [-1.51, 2.17, 22.4], [0.0, 5.48, 22.32], [-0.03, 4.42, 23.81], [-1.51, 3.27, 23.89], [-0.92, 2.09, 36.13], [0.62, 4.27, 36.13], [-0.15, 6.44, 36.13], [-1.69, 4.27, 36.13], [-0.92, 5.35, 34.07], [-2.46, 3.18, 34.07], [-0.15, 3.18, 34.07], [1.39, 5.35, 34.07], [-0.92, 2.09, 32.0], [0.62, 4.27, 32.0], [-0.15, 6.44, 32.0], [-1.69, 4.27, 32.0], [-0.91, 5.37, 29.96], [-2.46, 3.17, 29.96], [-0.15, 3.18, 30.0], [1.38, 5.35, 29.97], [-0.89, 2.11, 27.99], [0.59, 4.23, 27.97], [-0.15, 6.45, 27.92], [-1.69, 4.27, 27.9], [-0.82, 5.35, 25.89], [-2.39, 3.22, 25.9], [-0.1, 3.03, 25.67], [1.39, 5.37, 26.13], [-4.0, 4.27, 36.13], [-2.46, 6.44, 36.13], [-3.23, 8.62, 36.13], [-4.77, 6.44, 36.13], [-4.0, 7.53, 34.07], [-5.53, 5.35, 34.07], [-3.23, 5.35, 34.07], [-1.69, 7.53, 34.07], [-4.0, 4.27, 32.0], [-2.46, 6.44, 32.0], [-3.23, 8.62, 32.0], [-4.77, 6.44, 32.0], [-3.99, 7.53, 30.0], [-5.54, 5.34, 29.99], [-3.22, 5.35, 29.97], [-1.68, 7.53, 29.98], [-4.0, 4.27, 27.95], [-2.45, 6.44, 27.95], [-3.24, 8.59, 28.02], [-4.76, 6.44, 27.97], [-3.99, 7.53, 26.04], [-5.6, 5.24, 26.06], [-3.26, 5.39, 25.95], [-1.66, 7.5, 25.78]], "largest_force_eV_per_A": 0.07}, "notes_on_the_results": {"warnings": ["Alone, the slab of SiC has states deep in its gap, as a face that isn't fully reconstructed does. Its bare levels, the dipole and the work may therefore be far from a real surface's, and so may the line-up where the crystals hardly bond."]}, "run_times": ["structure search with the learned potential PET-MAD and D3 (120 atoms): 346 s on 16 vCPUs (AMD EPYC).", "r²SCAN+rVV10 potentials and edges of a bulk crystal in our DFT code (2 atoms): 6 s on 16 vCPUs (Intel Xeon).", "HSE06 band edges of a bulk crystal in our DFT code (2 atoms): 8 s on 16 vCPUs (Intel Xeon).", "r²SCAN+rVV10 relaxation of a slab in our DFT code, 4 runs (48 to 120 atoms): 46 to 2,082 s each on 16 vCPUs (AMD EPYC, Intel Xeon).", "r²SCAN+rVV10 single point of a slab in our DFT code, 3 runs (48 to 120 atoms): 30 to 717 s each on 16 vCPUs (AMD EPYC, Intel Xeon)."]}